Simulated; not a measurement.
{"material": "P6₃/mmc Ti₂GaN(10-11) on Cm B₄C(010)", "family": "metals on semiconductors and insulators", "design": {"substrate": "B4C", "film": "Ti2GaN", "fit": 1}, "method": "One abrupt interface between two stoichiometric slabs in vacuum, at 0 K, with the film strained to the substrate. Indices are on the axes of each space group's standard setting. Each crystal was relaxed beforehand in r²SCAN+rVV10 in VASP. The learned potential PET-MAD ranked its faces and endings, and with D3 chose the arrangement, and but for magnetic metals and some other magnets set the film's thinning and inner displacements and each slab's far face, which DFT holds as they are. r²SCAN+rVV10 in our DFT code (PAW, 480 eV, dipole correction) relaxed up to 6 Å on each side of the interface, and the same atoms of each slab alone, for up to three pairs of endings. The values are those of the pair with the highest work of separation less the cost of its two cuts, which is the potential's less what the bare slabs gain in DFT. That pair's bare substrate is then looked up in a table, made once beforehand, of the slabs that this library's calculations relaxed for the same cut of that face. The lowest in the same cell and on the same k-mesh is taken, unless one on another mesh, or in a smaller cell that tiles this one, is clearly lower. Any with more paired anions is passed over. The table's slab is run as it stands, in this cell and on this k-mesh, and here it's 0.21 J/m² lower than the search's own. So the work of separation, the substrate's bare levels and the dipole are that slab's. The bare film is the search's own, and may not be its lowest. The field that carries the joined cell's band edges to the interface is still fitted with the search's own slab. Band edges are those of the unstrained bulk crystals in HSE06, plus any spin–orbit shift, lined up by the atoms' potentials in each slab's middle, and followed to the interface along any field there.", "check_against_measurements": {"summary": "The barriers were compared with published measurements on 249 pairs, whatever face was measured and with a pair's two barriers related by its measured gap, and were 0.45 eV off for electrons and 0.53 for holes (root mean square), with the largest misses on wide gaps. Their differences between two substrates under one metal beat predicting none, though for electrons only narrowly without the gaps of over 5 eV, but those between two metals on one substrate didn't: they were 0.44 eV off against 0.38, though 70% of those measured at 0.2 eV or more had the right sign. The works were compared with those of 62 pairs, mostly from liquid drops on ceramics or glass and then raised by 28% (the median by which the solid metals' calculated surface energies exceed their liquids' measured surface tensions), and were 0.76 J/m² too high on average, most of all on nitrides, SiC and diamond, and their differences were worse than predicting none (1.04 against 0.54 J/m²). The dipole is unchecked. Where two metals' barriers were calculated to differ by 0.65 eV or more, the measured difference was typically a third of that, so a ranking of metals is the calculation's, and may not hold in real contacts. The 25 electron barriers that were calculated at 0.6 eV or less, with 1.5 eV or more for holes, were 0.5 eV too low on average. About a fifth of the library was added after this comparison: most of its magnets, ordered alloys and semimetals, every crystal of over 24 atoms, and those with Pr, Nd or a noble gas. Eleven electron barriers with those metals, seven of them Cr's, were then 0.77 eV off, or 0.43 without Cr on BN, which was 2.2 eV too low. Three more were stopped unfinished.", "properties": {"electron barrier": {"bar": "missed, with an error in a change of substrate of 0.63 eV, against a bar of 0.40 and 1.31 for predicting no change", "least_change_taken_as_resolved": "0.65 eV"}, "hole barrier": {"bar": "missed, with an error in a change of substrate of 0.80 eV, against a bar of 0.40 and 1.71 for predicting no change", "least_change_taken_as_resolved": "0.8 eV"}}, "failed": {"a barrier's change between two metals on one substrate": "an error of 0.44 eV, against a bar of 0.40 and 0.38 for predicting no change", "work of separation": "an error in a change of 1.04 J/m², against a bar of 0.45 and 0.54 for predicting no change"}}, "known_limit": "Against measurements of liquid metals on crystals with a gap, this method's works of separation did worse than predicting no change. They are those of ideal, clean faces, and can be many times the measured ones, above all on diamond, SiC and nitrides.", "warnings": ["B₄C is a small ordered cell, which stands for a crystal whose mixed atoms are usually disordered. Its gap and band edges may differ from a random one's by a few tenths of an eV.", "Real boron carbide's gap is much narrower than any ordered cell's.", "Nothing tests how far the two crystals would react in time, or whether this interface could be grown. Other faces, endings or oxygen contents can give very different values."], "caution": "Some of these results are doubtful; see the notes after them.", "substrate": {"formula": "B4C", "space_group": "Cm", "lattice_lengths_A": [8.747, 5.592, 5.041], "face": "(010)", "cells_in_the_ending": 1, "outer_planes_before_relaxing": "B₂, B₂ at 0.5 Å, B₄C₃ at 1.4 Å, B₂ at 2.3 Å", "on_the_relaxed_bare_face": "each element's outermost atom lies at a depth of 0.0 Å for B and 1.7 Å for C", "hse06_gap_eV": 3.78, "r2scan_rvv10_gap_without_spin_orbit_coupling_eV": 3.19, "spin_orbit_coupling_included": false, "bare_ionisation_energy_eV": 6.68, "bare_electron_affinity_eV": 2.9}, "film": {"formula": "Ti2GaN", "space_group": "P6_3/mmc", "lattice_lengths_A": [2.993, 2.993, 13.243], "face": "(10-11)", "cells_in_the_ending": 1, "outer_planes_before_relaxing": "Ga, Ti at 0.4 Å, TiN at 1.0 Å, Ti at 1.3 Å", "on_the_relaxed_bare_face": "each element's outermost atom lies at a depth of 0.0 Å for Ga, 0.5 Å for Ti and 0.9 Å for N", "note": "The lattice lengths are the unstrained crystal's, and the bare levels the strained film's.", "bare_work_function_eV": 3.97}, "fit": "3 cells of Ti₂GaN(10-11) on 3 of B₄C(010), with [1-210] along [100], in 115.9 Å² and 390 atoms; the film is strained by −1.8% and −2.6% in the plane and +1.2% along its normal", "values": {"electron_barrier_eV": 2.11, "hole_barrier_eV": 1.67, "work_of_separation_J_per_m2": 3.05, "shortest_distance_across_A": 1.53, "interface_dipole_eV": -1.04}, "standard_errors": {}, "definitions": {"electron_barrier_eV": "The substrate's conduction edge less the Fermi level.", "hole_barrier_eV": "The Fermi level less the substrate's valence edge.", "work_of_separation_J_per_m2": "The energy to part the interface into two relaxed slabs, with the film still strained.", "shortest_distance_across_A": "The shortest distance between an atom of the substrate and one of the film.", "interface_dipole_eV": "How far joining raises the film's levels against the substrate's, from where a common vacuum level puts them."}, "search": ["the learned potential PET-MAD, with D3's dispersion, relaxed 64 placings of 4 pairs of endings, and has a work of separation of 3.64 J/m² for this one, against its own bare slabs", "B₄C ends, before relaxing and in one cell of its face, in B₂, B₂ at 0.5 Å, B₄C₃ at 1.4 Å, B₂ at 2.3 Å", "Ti₂GaN ends, before relaxing and in one cell of its face, in Ga, Ti at 0.4 Å, TiN at 1.0 Å, Ti at 1.3 Å"], "other_endings": ["with Ti₂GaN ending in GaN, Ti at 0.6 Å, TiN at 1.2 Å, Ti at 1.5 Å, the search's own cells rank 0.43 J/m² behind in the same DFT, and that pair was taken no further", "with B₄C ending in B, B₂ at 0.5 Å, B at 1.0 Å, B₄C₃ at 1.9 Å (the cut goes through a plane of B₂, and leaves it partly filled, with B), the search's own cells rank 0.61 J/m² behind in the same DFT, and that pair was taken no further"], "bonding": "shortest distance across 1.53 Å (N–B, the film's atom first); contacts within 1.17 times their covalent radii and 0.7 Å of both atoms' shortest: N–B 0.9 per nm² at 1.53 Å, Ti–C 3.4 per nm² at 2.08–2.22 Å, Ga–B 3.4 per nm² at 2.09–2.18 Å, Ti–B 22.4 per nm² at 2.12–2.81 Å, Ga–C 0.9 per nm² at 2.19 Å", "structure": {"cell_A": [[-4.211, 7.666, 0.0], [-10.913, -7.666, 0.0], [0.0, 0.0, 43.2]], "symbols": "B B B B B B B B C C C B B B B B B B B B B B B C C C B B B B B B B B B B B B C C C B B B B B B B B B B B B C C C B B B B B B B B B B B B C C C B B B B B B B B B B B B C C C B B B B B B B B B B B B C C C B B B B B B B B B B B B C C C B B B B B B B B B B B B C C C B B B B B B B B B B B B C C C B B B B B B B B B B B B C C C B B B B B B B B B B B B C C C B B B B B B B B B B B B C C C B B B B B B B B B B B B C C C B B B B B B B B B B B B C C C B B B B B B B B B B B B C C C B B B B B B B B B B B B C C C B B B B B B B B B B B B C C C B B B B N Ga Ti Ti N Ti Ti Ga N Ga Ti Ti N Ti Ti Ga N Ga Ti Ti N Ti Ti Ga N Ga Ti Ti N Ti Ti Ga N Ga Ti Ti N Ti Ti Ga N Ga Ti Ti N Ti Ti Ga N Ga Ti Ti N Ti Ti Ga N Ga Ti Ti N Ti Ti Ga N Ga Ti Ti N Ti Ti Ga N Ga Ti Ti N Ti Ti Ga N Ga Ti Ti N Ti Ti Ga N Ga Ti Ti N Ti Ti Ga N Ga Ti Ti N Ti Ti Ga N Ga Ti Ti N Ti Ti Ga N Ga Ti Ti N Ti Ti Ga", "substrate_atoms": 270, "positions_from_the_learned_potential_A": [[-7.08, 4.87, 6.9], [-5.67, 5.7, 6.9], [-5.67, 4.17, 7.43], [-2.86, -1.26, 7.44], [-7.19, 3.76, 8.21], [-4.58, 5.27, 8.22], [-1.31, -0.84, 8.19], [-6.78, 1.48, 7.96], [-3.81, -2.36, 8.24], [-5.77, 0.56, 8.32], [-7.81, 2.39, 8.31], [-2.9, -1.08, 9.15], [-5.62, 4.01, 9.15], [-5.0, 1.02, 9.57], [-8.55, 1.91, 9.57], [-5.61, 5.76, 9.64], [-7.12, 4.85, 9.66], [-8.56, 0.2, 10.12], [-5.0, 2.72, 10.12], [-10.92, -7.66, 11.01], [-7.54, 1.41, 11.02], [-8.51, 2.93, 11.01], [-4.7, -2.35, 11.06], [-5.9, 1.5, 11.02], [-7.83, 4.38, 11.02], [-4.94, 6.26, 11.01], [-5.01, 2.73, 11.91], [-8.55, 0.19, 11.92], [-7.11, 4.85, 12.37], [-5.61, 5.76, 12.39], [-8.55, 1.92, 12.44], [-5.0, 1.02, 12.45], [-5.62, 4.02, 12.9], [-2.91, -1.1, 12.91], [-7.15, 3.83, 13.81], [-4.61, 5.25, 13.81], [-1.37, -0.89, 13.81], [-6.82, 1.49, 13.81], [-3.79, -2.33, 13.81], [-5.73, 0.56, 13.81], [-7.89, 2.44, 13.81], [-2.91, -1.1, 14.71], [-5.62, 4.02, 14.72], [-5.0, 1.02, 15.17], [-8.55, 1.92, 15.18], [-5.61, 5.76, 15.23], [-7.11, 4.85, 15.25], [-8.55, 0.19, 15.7], [-5.01, 2.73, 15.7], [-4.21, 7.66, 16.61], [-7.55, 1.42, 16.61], [-8.51, 2.94, 16.61], [-4.72, -2.35, 16.61], [-5.9, 1.51, 16.61], [-7.84, 4.39, 16.61], [-4.95, 6.27, 16.61], [-5.01, 2.73, 17.51], [-8.55, 0.19, 17.51], [-7.11, 4.85, 17.96], [-5.61, 5.76, 17.98], [-8.55, 1.92, 18.03], [-5.0, 1.02, 18.04], [-5.62, 4.02, 18.49], [-2.91, -1.1, 18.5], [-7.17, 3.87, 19.41], [-4.61, 5.26, 19.42], [-1.36, -0.9, 19.42], [-6.83, 1.48, 19.32], [-3.81, -2.34, 19.43], [-5.75, 0.53, 19.35], [-7.88, 2.46, 19.37], [-2.92, -1.13, 20.31], [-5.65, 4.04, 20.29], [-5.04, 0.97, 20.68], [-8.58, 1.97, 20.68], [-5.62, 5.77, 20.86], [-7.14, 4.86, 20.92], [-8.58, 0.22, 21.07], [-5.06, 2.7, 21.13], [-15.07, -0.01, 22.19], [-7.57, 1.41, 22.01], [-8.49, 2.93, 22.16], [-4.77, -2.36, 22.9], [-5.98, 1.47, 21.98], [-7.87, 4.39, 22.31], [-4.9, 6.3, 22.16], [-5.15, 2.68, 22.87], [-8.51, 0.1, 22.75], [-8.46, 1.72, 23.53], [-5.26, 1.07, 23.45], [-12.95, -2.79, 6.9], [-11.55, -1.96, 6.9], [-11.55, -3.5, 7.43], [-12.94, -1.26, 7.44], [-2.15, 3.76, 8.21], [-10.45, -2.39, 8.22], [-11.4, -0.84, 8.19], [-1.74, 1.48, 7.96], [-2.98, 5.3, 8.24], [-0.73, 0.56, 8.32], [-2.77, 2.39, 8.31], [-12.98, -1.08, 9.15], [-11.49, -3.66, 9.15], [-10.87, -6.65, 9.57], [-3.51, 1.91, 9.57], [-11.48, -1.91, 9.64], [-12.99, -2.82, 9.66], [-3.52, 0.2, 10.12], [-10.88, -4.94, 10.12], [-10.09, 0.01, 11.01], [-2.5, 1.41, 11.02], [-3.47, 2.93, 11.01], [-3.87, 5.32, 11.06], [-0.86, 1.5, 11.02], [-2.79, 4.38, 11.02], [-10.81, -1.41, 11.01], [-10.88, -4.93, 11.91], [-3.51, 0.19, 11.92], [-12.98, -2.82, 12.37], [-11.48, -1.91, 12.39], [-3.51, 1.92, 12.44], [-10.87, -6.65, 12.45], [-11.49, -3.64, 12.9], [-12.99, -1.1, 12.91], [-2.11, 3.83, 13.81], [-10.49, -2.41, 13.81], [-11.45, -0.89, 13.81], [-1.78, 1.49, 13.81], [-2.96, 5.34, 13.81], [-0.69, 0.56, 13.81], [-2.85, 2.44, 13.81], [-12.99, -1.1, 14.71], [-11.49, -3.64, 14.72], [-10.87, -6.65, 15.17], [-3.51, 1.92, 15.18], [-11.48, -1.91, 15.23], [-12.98, -2.82, 15.25], [-3.51, 0.19, 15.7], [-10.88, -4.93, 15.7], [-10.08, -0.0, 16.61], [-2.51, 1.42, 16.61], [-3.47, 2.94, 16.61], [-3.89, 5.32, 16.61], [-0.86, 1.51, 16.61], [-2.8, 4.39, 16.61], [-10.82, -1.4, 16.61], [-10.88, -4.93, 17.51], [-3.51, 0.19, 17.51], [-12.98, -2.82, 17.96], [-11.48, -1.91, 17.98], [-3.51, 1.92, 18.03], [-10.87, -6.65, 18.04], [-11.49, -3.64, 18.49], [-12.99, -1.1, 18.5], [-13.02, -3.83, 19.42], [-10.47, -2.42, 19.42], [-11.45, -0.91, 19.41], [-1.73, 1.5, 19.36], [-2.96, 5.33, 19.42], [-0.66, 0.56, 19.43], [-2.82, 2.42, 19.38], [-12.96, -1.12, 20.32], [-11.48, -3.65, 20.34], [-10.87, -6.62, 20.79], [-3.52, 1.87, 20.7], [-11.44, -1.95, 20.88], [-12.96, -2.83, 20.88], [-3.56, 0.14, 21.25], [-10.86, -4.89, 21.38], [-10.08, -0.06, 21.99], [-2.55, 1.43, 22.17], [-3.55, 2.96, 22.06], [-3.88, 5.3, 22.43], [-0.85, 1.54, 22.27], [-2.86, 4.34, 22.14], [-10.59, -1.49, 22.1], [-10.7, -4.94, 23.13], [-3.62, 0.28, 23.0], [-3.73, 1.92, 23.43], [-10.73, -6.62, 23.64], [-7.91, -2.79, 6.9], [-6.5, -1.96, 6.9], [-6.5, -3.5, 7.43], [-7.9, -1.26, 7.44], [-8.02, -3.9, 8.21], [-5.41, -2.39, 8.22], [-6.35, -0.84, 8.19], [-11.82, 1.48, 7.96], [-8.85, -2.36, 8.24], [-10.82, 0.56, 8.32], [-8.64, -5.28, 8.31], [-7.94, -1.08, 9.15], [-6.45, -3.66, 9.15], [-10.04, 1.02, 9.57], [-9.38, -5.76, 9.57], [-6.44, -1.91, 9.64], [-7.95, -2.82, 9.66], [-13.6, 0.2, 10.12], [-10.05, 2.72, 10.12], [-5.05, 0.01, 11.01], [-12.58, 1.41, 11.02], [-9.34, -4.74, 11.01], [-9.74, -2.35, 11.06], [-10.94, 1.5, 11.02], [-8.66, -3.28, 11.02], [-5.77, -1.41, 11.01], [-10.05, 2.73, 11.91], [-13.59, 0.19, 11.92], [-7.94, -2.82, 12.37], [-6.44, -1.91, 12.39], [-9.38, -5.74, 12.44], [-10.04, 1.02, 12.45], [-6.45, -3.64, 12.9], [-7.95, -1.1, 12.91], [-7.98, -3.83, 13.81], [-5.44, -2.41, 13.81], [-6.41, -0.89, 13.81], [-11.86, 1.49, 13.81], [-8.83, -2.33, 13.81], [-10.78, 0.56, 13.81], [-8.72, -5.23, 13.81], [-7.95, -1.1, 14.71], [-6.45, -3.64, 14.72], [-10.04, 1.02, 15.17], [-9.38, -5.74, 15.18], [-6.44, -1.91, 15.23], [-7.94, -2.82, 15.25], [-13.59, 0.19, 15.7], [-10.05, 2.73, 15.7], [-5.04, -0.0, 16.61], [-12.59, 1.42, 16.61], [-9.34, -4.73, 16.61], [-9.76, -2.35, 16.61], [-10.94, 1.51, 16.61], [-8.67, -3.28, 16.61], [-5.78, -1.4, 16.61], [-10.05, 2.73, 17.51], [-13.59, 0.19, 17.51], [-7.94, -2.82, 17.96], [-6.44, -1.91, 17.98], [-9.38, -5.74, 18.03], [-10.04, 1.02, 18.04], [-6.45, -3.64, 18.49], [-7.95, -1.1, 18.5], [-7.98, -3.83, 19.4], [-5.44, -2.41, 19.43], [-6.4, -0.92, 19.39], [-11.9, 1.47, 19.32], [-8.84, -2.34, 19.38], [-10.81, 0.56, 19.34], [-8.73, -5.22, 19.41], [-7.94, -1.1, 20.23], [-6.46, -3.62, 20.32], [-10.09, 1.06, 20.65], [-9.36, -5.71, 20.78], [-6.45, -1.91, 20.86], [-7.96, -2.79, 20.82], [-13.55, 0.2, 21.29], [-10.06, 2.76, 21.3], [-5.16, -0.08, 22.17], [-12.52, 1.44, 22.15], [-9.24, -4.67, 22.21], [-9.49, -2.16, 22.84], [-10.92, 1.44, 22.07], [-8.62, -3.23, 22.17], [-5.83, -1.49, 22.29], [-10.0, 2.61, 23.08], [-13.49, 0.26, 23.05], [-9.21, -5.76, 23.63], [-9.97, 0.88, 23.4], [-3.85, -1.36, 36.3], [-6.26, -4.35, 36.19], [-8.9, -4.14, 35.75], [-6.64, 5.42, 35.5], [-9.33, -6.04, 35.31], [-5.18, -2.1, 35.11], [-11.08, -5.34, 34.57], [-1.42, -0.03, 34.19], [-7.88, 4.74, 33.99], [-7.31, -3.27, 33.75], [-8.58, -5.63, 33.3], [-3.55, -1.2, 32.86], [-10.42, -4.97, 32.67], [-9.16, 4.04, 32.5], [-10.84, -6.87, 32.02], [-5.38, 6.12, 31.65], [-4.82, -1.9, 31.4], [-7.05, -4.78, 31.21], [-9.71, -4.59, 30.76], [-7.48, 4.95, 30.32], [-10.14, -6.48, 30.12], [-6.09, -2.58, 29.92], [-3.85, 6.96, 29.49], [-2.25, -0.58, 29.16], [-8.79, 4.26, 28.85], [-8.2, -3.69, 28.62], [-9.43, -6.06, 28.17], [-4.45, -1.72, 27.73], [-11.26, -5.42, 27.54], [-5.85, -4.06, 27.34], [-0.7, 0.33, 26.97], [-6.23, 5.61, 26.56], [-5.67, -2.38, 26.19], [-8.16, -4.94, 25.91], [-10.68, -5.05, 25.49], [-8.58, 4.27, 24.94], [-11.11, -7.02, 25.02], [-7.25, -2.87, 23.64], [-4.61, 6.44, 24.26], [-3.05, -1.18, 24.38], [-6.66, 3.75, 36.3], [-9.06, 0.76, 36.19], [-11.7, 0.97, 35.75], [-5.24, 2.87, 35.5], [-12.13, -0.93, 35.31], [-7.99, 3.02, 35.11], [-13.89, -0.23, 34.57], [-4.23, 5.08, 34.19], [-6.47, 2.19, 33.99], [-10.11, 1.84, 33.75], [-11.38, -0.52, 33.3], [-6.36, 3.91, 32.86], [-13.23, 0.14, 32.67], [-7.76, 1.48, 32.5], [-13.65, -1.76, 32.02], [-3.98, 3.56, 31.65], [-7.63, 3.22, 31.4], [-9.85, 0.33, 31.21], [-12.51, 0.52, 30.76], [-6.08, 2.4, 30.32], [-12.95, -1.37, 30.12], [-8.9, 2.53, 29.92], [-2.46, 4.4, 29.5], [-5.11, 4.61, 29.12], [-7.34, 1.7, 28.84], [-10.98, 1.38, 28.62], [-12.26, -0.98, 28.22], [-7.28, 3.45, 27.78], [-14.0, -0.28, 27.53], [-8.62, 0.99, 27.41], [-3.57, 5.51, 26.96], [-4.98, 3.39, 26.68], [-8.53, 2.73, 26.34], [-10.69, -0.44, 26.24], [-13.3, 0.12, 25.42], [-6.98, 1.9, 25.25], [-13.82, -1.87, 25.07], [-10.07, 1.9, 25.25], [-3.31, 3.95, 24.24], [-6.2, 4.2, 23.79], [-5.26, 1.19, 36.3], [-7.66, -1.8, 36.19], [-10.3, -1.58, 35.75], [-3.83, 0.31, 35.5], [-10.73, -3.48, 35.31], [-6.59, 0.46, 35.11], [-12.49, -2.78, 34.57], [-2.82, 2.53, 34.19], [-5.07, -0.37, 33.99], [-8.71, -0.72, 33.75], [-9.98, -3.07, 33.3], [-4.96, 1.36, 32.86], [-11.82, -2.42, 32.67], [-6.35, -1.07, 32.5], [-12.24, -4.31, 32.02], [-2.58, 1.01, 31.65], [-6.22, 0.66, 31.4], [-8.45, -2.22, 31.21], [-11.11, -2.03, 30.76], [-4.67, -0.16, 30.32], [-11.54, -3.92, 30.12], [-7.49, -0.02, 29.92], [-1.06, 1.84, 29.49], [-3.74, 2.07, 29.11], [-5.98, -0.86, 28.79], [-9.56, -1.22, 28.64], [-10.84, -3.53, 28.16], [-5.82, 0.87, 27.71], [-12.68, -2.88, 27.57], [-7.21, -1.58, 27.21], [-2.24, 2.87, 27.0], [-3.21, 0.36, 27.0], [-7.13, 0.13, 26.18], [-9.43, -2.73, 25.47], [-12.09, -2.58, 25.62], [-5.7, -0.88, 24.72], [-12.55, -4.43, 25.08], [-8.58, -0.42, 24.8], [-2.04, 1.34, 24.58], [-4.44, 1.5, 25.4]], "relaxed_positions_A": [[-7.08, 4.87, 6.9], [-5.67, 5.7, 6.9], [-5.67, 4.17, 7.43], [-2.86, -1.26, 7.44], [-7.19, 3.76, 8.21], [-4.58, 5.27, 8.22], [-1.31, -0.84, 8.19], [-6.78, 1.48, 7.96], [-3.81, -2.36, 8.24], [-5.77, 0.56, 8.32], [-7.81, 2.39, 8.31], [-2.9, -1.08, 9.15], [-5.62, 4.01, 9.15], [-5.0, 1.02, 9.57], [-8.55, 1.91, 9.57], [-5.61, 5.76, 9.64], [-7.12, 4.85, 9.66], [-8.56, 0.2, 10.12], [-5.0, 2.72, 10.12], [-10.92, -7.66, 11.01], [-7.54, 1.41, 11.02], [-8.51, 2.93, 11.01], [-4.7, -2.35, 11.06], [-5.9, 1.5, 11.02], [-7.83, 4.38, 11.02], [-4.94, 6.26, 11.01], [-5.01, 2.73, 11.91], [-8.55, 0.19, 11.92], [-7.11, 4.85, 12.37], [-5.61, 5.76, 12.39], [-8.55, 1.92, 12.44], [-5.0, 1.02, 12.45], [-5.62, 4.02, 12.9], [-2.91, -1.1, 12.91], [-7.15, 3.83, 13.81], [-4.61, 5.25, 13.81], [-1.37, -0.89, 13.81], [-6.82, 1.49, 13.81], [-3.79, -2.33, 13.81], [-5.73, 0.56, 13.81], [-7.89, 2.44, 13.81], [-2.91, -1.1, 14.71], [-5.62, 4.02, 14.72], [-5.0, 1.02, 15.17], [-8.55, 1.92, 15.18], [-5.61, 5.76, 15.23], [-7.11, 4.85, 15.25], [-8.55, 0.19, 15.7], [-5.01, 2.73, 15.7], [-4.21, 7.66, 16.61], [-7.55, 1.42, 16.61], [-8.51, 2.94, 16.61], [-4.72, -2.35, 16.61], [-5.9, 1.51, 16.61], [-7.84, 4.39, 16.61], [-4.95, 6.27, 16.61], [-5.01, 2.73, 17.51], [-8.55, 0.19, 17.51], [-7.11, 4.85, 17.96], [-5.61, 5.76, 17.98], [-8.55, 1.92, 18.03], [-5.0, 1.02, 18.04], [-5.62, 4.02, 18.49], [-2.91, -1.1, 18.5], [-7.16, 3.86, 19.42], [-4.61, 5.26, 19.41], [-1.37, -0.9, 19.42], [-6.84, 1.49, 19.36], [-3.8, -2.32, 19.42], [-5.76, 0.54, 19.36], [-7.88, 2.47, 19.38], [-2.91, -1.12, 20.3], [-5.64, 4.04, 20.3], [-5.02, 0.98, 20.69], [-8.55, 1.96, 20.73], [-5.61, 5.76, 20.86], [-7.14, 4.87, 20.92], [-8.55, 0.21, 21.13], [-5.05, 2.71, 21.17], [-15.09, -0.0, 22.22], [-7.55, 1.4, 22.07], [-8.47, 2.95, 22.21], [-4.82, -2.39, 22.9], [-5.95, 1.46, 22.04], [-7.86, 4.41, 22.29], [-4.91, 6.31, 22.17], [-5.12, 2.67, 22.91], [-8.48, 0.09, 22.84], [-8.45, 1.74, 23.58], [-5.19, 1.02, 23.48], [-12.95, -2.79, 6.9], [-11.55, -1.96, 6.9], [-11.55, -3.5, 7.43], [-12.94, -1.26, 7.44], [-2.15, 3.76, 8.21], [-10.45, -2.39, 8.22], [-11.4, -0.84, 8.19], [-1.74, 1.48, 7.96], [-2.98, 5.3, 8.24], [-0.73, 0.56, 8.32], [-2.77, 2.39, 8.31], [-12.98, -1.08, 9.15], [-11.49, -3.66, 9.15], [-10.87, -6.65, 9.57], [-3.51, 1.91, 9.57], [-11.48, -1.91, 9.64], [-12.99, -2.82, 9.66], [-3.52, 0.2, 10.12], [-10.88, -4.94, 10.12], [-10.09, 0.01, 11.01], [-2.5, 1.41, 11.02], [-3.47, 2.93, 11.01], [-3.87, 5.32, 11.06], [-0.86, 1.5, 11.02], [-2.79, 4.38, 11.02], [-10.81, -1.41, 11.01], [-10.88, -4.93, 11.91], [-3.51, 0.19, 11.92], [-12.98, -2.82, 12.37], [-11.48, -1.91, 12.39], [-3.51, 1.92, 12.44], [-10.87, -6.65, 12.45], [-11.49, -3.64, 12.9], [-12.99, -1.1, 12.91], [-2.11, 3.83, 13.81], [-10.49, -2.41, 13.81], [-11.45, -0.89, 13.81], [-1.78, 1.49, 13.81], [-2.96, 5.34, 13.81], [-0.69, 0.56, 13.81], [-2.85, 2.44, 13.81], [-12.99, -1.1, 14.71], [-11.49, -3.64, 14.72], [-10.87, -6.65, 15.17], [-3.51, 1.92, 15.18], [-11.48, -1.91, 15.23], [-12.98, -2.82, 15.25], [-3.51, 0.19, 15.7], [-10.88, -4.93, 15.7], [-10.08, -0.0, 16.61], [-2.51, 1.42, 16.61], [-3.47, 2.94, 16.61], [-3.89, 5.32, 16.61], [-0.86, 1.51, 16.61], [-2.8, 4.39, 16.61], [-10.82, -1.4, 16.61], [-10.88, -4.93, 17.51], [-3.51, 0.19, 17.51], [-12.98, -2.82, 17.96], [-11.48, -1.91, 17.98], [-3.51, 1.92, 18.03], [-10.87, -6.65, 18.04], [-11.49, -3.64, 18.49], [-12.99, -1.1, 18.5], [-13.01, -3.83, 19.41], [-10.48, -2.42, 19.42], [-11.46, -0.9, 19.41], [-1.76, 1.49, 19.39], [-2.96, 5.34, 19.42], [-0.67, 0.56, 19.43], [-2.83, 2.43, 19.38], [-12.97, -1.11, 20.32], [-11.48, -3.65, 20.33], [-10.85, -6.63, 20.8], [-3.52, 1.9, 20.7], [-11.47, -1.95, 20.88], [-12.98, -2.83, 20.89], [-3.53, 0.16, 21.24], [-10.86, -4.89, 21.39], [-10.07, -0.07, 22.04], [-2.53, 1.42, 22.13], [-3.53, 2.94, 22.09], [-3.9, 5.31, 22.39], [-0.84, 1.54, 22.21], [-2.86, 4.34, 22.17], [-10.65, -1.48, 22.12], [-10.73, -4.94, 23.18], [-3.58, 0.26, 23.0], [-3.66, 1.9, 23.44], [-10.75, -6.62, 23.65], [-7.91, -2.79, 6.9], [-6.5, -1.96, 6.9], [-6.5, -3.5, 7.43], [-7.9, -1.26, 7.44], [-8.02, -3.9, 8.21], [-5.41, -2.39, 8.22], [-6.35, -0.84, 8.19], [-11.82, 1.48, 7.96], [-8.85, -2.36, 8.24], [-10.82, 0.56, 8.32], [-8.64, -5.28, 8.31], [-7.94, -1.08, 9.15], [-6.45, -3.66, 9.15], [-10.04, 1.02, 9.57], [-9.38, -5.76, 9.57], [-6.44, -1.91, 9.64], [-7.95, -2.82, 9.66], [-13.6, 0.2, 10.12], [-10.05, 2.72, 10.12], [-5.05, 0.01, 11.01], [-12.58, 1.41, 11.02], [-9.34, -4.74, 11.01], [-9.74, -2.35, 11.06], [-10.94, 1.5, 11.02], [-8.66, -3.28, 11.02], [-5.77, -1.41, 11.01], [-10.05, 2.73, 11.91], [-13.59, 0.19, 11.92], [-7.94, -2.82, 12.37], [-6.44, -1.91, 12.39], [-9.38, -5.74, 12.44], [-10.04, 1.02, 12.45], [-6.45, -3.64, 12.9], [-7.95, -1.1, 12.91], [-7.98, -3.83, 13.81], [-5.44, -2.41, 13.81], [-6.41, -0.89, 13.81], [-11.86, 1.49, 13.81], [-8.83, -2.33, 13.81], [-10.78, 0.56, 13.81], [-8.72, -5.23, 13.81], [-7.95, -1.1, 14.71], [-6.45, -3.64, 14.72], [-10.04, 1.02, 15.17], [-9.38, -5.74, 15.18], [-6.44, -1.91, 15.23], [-7.94, -2.82, 15.25], [-13.59, 0.19, 15.7], [-10.05, 2.73, 15.7], [-5.04, -0.0, 16.61], [-12.59, 1.42, 16.61], [-9.34, -4.73, 16.61], [-9.76, -2.35, 16.61], [-10.94, 1.51, 16.61], [-8.67, -3.28, 16.61], [-5.78, -1.4, 16.61], [-10.05, 2.73, 17.51], [-13.59, 0.19, 17.51], [-7.94, -2.82, 17.96], [-6.44, -1.91, 17.98], [-9.38, -5.74, 18.03], [-10.04, 1.02, 18.04], [-6.45, -3.64, 18.49], [-7.95, -1.1, 18.5], [-7.98, -3.83, 19.41], [-5.44, -2.42, 19.41], [-6.41, -0.91, 19.39], [-11.89, 1.49, 19.37], [-8.84, -2.33, 19.4], [-10.8, 0.57, 19.37], [-8.73, -5.22, 19.41], [-7.94, -1.11, 20.25], [-6.45, -3.63, 20.32], [-10.06, 1.04, 20.69], [-9.34, -5.71, 20.81], [-6.44, -1.92, 20.84], [-7.95, -2.8, 20.85], [-13.54, 0.2, 21.32], [-10.04, 2.75, 21.32], [-5.1, -0.1, 22.15], [-12.52, 1.44, 22.19], [-9.24, -4.66, 22.26], [-9.55, -2.17, 22.8], [-10.9, 1.45, 22.14], [-8.6, -3.23, 22.22], [-5.84, -1.47, 22.23], [-9.96, 2.63, 23.13], [-13.51, 0.25, 23.09], [-9.23, -5.79, 23.65], [-9.98, 0.88, 23.46], [-3.98, -1.41, 36.49], [-6.38, -4.4, 36.37], [-9.02, -4.19, 35.93], [-6.77, 5.38, 35.68], [-9.45, -6.09, 35.5], [-5.31, -2.14, 35.3], [-11.21, -5.39, 34.76], [-1.55, -0.08, 34.38], [-8.0, 4.69, 34.17], [-7.43, -3.32, 33.94], [-8.7, -5.67, 33.48], [-3.68, -1.25, 33.05], [-10.55, -5.02, 32.85], [-9.29, 3.99, 32.68], [-10.97, -6.91, 32.2], [-5.51, 6.07, 31.83], [-4.95, -1.94, 31.59], [-7.17, -4.83, 31.4], [-9.83, -4.64, 30.94], [-7.61, 4.91, 30.5], [-10.27, -6.53, 30.3], [-6.22, -2.62, 30.1], [-3.98, 6.92, 29.66], [-2.4, -0.6, 29.23], [-8.92, 4.21, 29.03], [-8.33, -3.75, 28.81], [-9.58, -6.13, 28.34], [-4.55, -1.77, 27.91], [-11.39, -5.48, 27.71], [-5.99, -4.11, 27.5], [-0.84, 0.29, 27.07], [-6.34, 5.49, 26.53], [-5.79, -2.43, 26.39], [-8.21, -5.03, 26.26], [-10.71, -5.06, 25.53], [-8.74, 4.25, 25.01], [-11.13, -7.03, 25.08], [-7.18, -2.45, 23.52], [-4.64, 6.45, 24.34], [-3.11, -1.24, 24.37], [-6.79, 3.7, 36.49], [-9.19, 0.71, 36.37], [-11.83, 0.92, 35.93], [-5.36, 2.82, 35.68], [-12.26, -0.97, 35.5], [-8.12, 2.97, 35.3], [-14.02, -0.28, 34.76], [-4.35, 5.04, 34.38], [-6.6, 2.14, 34.17], [-10.24, 1.79, 33.94], [-11.51, -0.56, 33.48], [-6.49, 3.86, 33.05], [-13.35, 0.09, 32.85], [-7.89, 1.43, 32.68], [-13.77, -1.8, 32.2], [-4.11, 3.51, 31.83], [-7.75, 3.17, 31.59], [-9.98, 0.28, 31.4], [-12.64, 0.47, 30.94], [-6.2, 2.35, 30.5], [-13.07, -1.41, 30.3], [-9.02, 2.49, 30.1], [-2.59, 4.35, 29.65], [-5.25, 4.61, 29.34], [-7.47, 1.66, 29.03], [-11.12, 1.33, 28.8], [-12.38, -1.03, 28.4], [-7.43, 3.41, 27.95], [-14.13, -0.33, 27.67], [-8.73, 0.96, 27.55], [-3.67, 5.48, 27.08], [-5.03, 3.3, 27.08], [-8.68, 2.71, 26.48], [-10.82, -0.34, 26.41], [-13.38, 0.11, 25.55], [-7.11, 1.95, 25.47], [-13.85, -1.89, 25.18], [-10.15, 1.9, 25.3], [-3.28, 3.97, 24.31], [-6.31, 4.13, 23.82], [-5.39, 1.14, 36.49], [-7.79, -1.84, 36.37], [-10.43, -1.63, 35.93], [-3.96, 0.26, 35.68], [-10.86, -3.53, 35.5], [-6.72, 0.41, 35.3], [-12.61, -2.83, 34.76], [-2.95, 2.48, 34.38], [-5.2, -0.42, 34.17], [-8.84, -0.76, 33.94], [-10.11, -3.12, 33.48], [-5.08, 1.31, 33.05], [-11.95, -2.47, 32.85], [-6.48, -1.12, 32.68], [-12.37, -4.36, 32.2], [-2.7, 0.96, 31.83], [-6.35, 0.61, 31.59], [-8.58, -2.27, 31.4], [-11.24, -2.08, 30.94], [-4.8, -0.21, 30.5], [-11.67, -3.97, 30.3], [-7.62, -0.07, 30.1], [-1.19, 1.78, 29.66], [-3.84, 1.97, 29.27], [-6.09, -0.91, 28.99], [-9.69, -1.26, 28.8], [-10.97, -3.61, 28.36], [-5.93, 0.83, 27.89], [-12.8, -2.93, 27.73], [-7.33, -1.61, 27.39], [-2.35, 2.81, 27.14], [-3.42, 0.26, 26.91], [-7.23, 0.13, 26.36], [-9.44, -2.72, 25.98], [-12.14, -2.59, 25.83], [-5.7, -0.75, 25.26], [-12.6, -4.42, 25.24], [-8.65, -0.43, 24.92], [-2.12, 1.31, 24.82], [-4.55, 1.72, 25.43]], "largest_force_eV_per_A": 0.047}, "notes_on_the_results": {"warnings": ["Alone, the slab of B₄C has states deep in its gap, as a face that isn't fully reconstructed does. Its bare levels, the dipole and the work may therefore be far from a real surface's, and so may the line-up where the crystals hardly bond.", "The joined cell has rearranged, moving an atom of Ti in Ti₂GaN by 1.6 Å, and another search could end elsewhere.", "The crystals have begun to react or mix, and the values include that. These atoms have lost at least half of their shortest bonds to their own crystal, and are bonded to the other: 1 Ti of Ti₂GaN (from N to C).", "Alone, the slab of B₄C has rearranged, moving an atom of B by 1.9 Å. Its bare levels are that slab's, and the work is measured against it.", "The method joins the film to the table's slab again only where under 0.5 J/m² of work is left, so this joined cell is the search's own, and may not be the lowest. A lower one would have a higher work, and could have another line-up and dipole.", "The comparison with measurements had each search's own bare slabs and joined cell, so it doesn't test a work that is found this way."]}, "run_times": ["structure search with the learned potential PET-MAD and D3 (390 atoms): 2,211 s on 16 vCPUs (AMD EPYC).", "r²SCAN+rVV10 potentials and edges of a bulk crystal in our DFT code (15 atoms): 5 s on 16 vCPUs (AMD EPYC).", "HSE06 band edges of a bulk crystal in our DFT code (15 atoms): 6 s on 16 vCPUs (AMD EPYC).", "r²SCAN+rVV10 relaxation of a slab in our DFT code, 9 runs (120 to 390 atoms): 89 to 4,030 s each on 16 vCPUs (Intel Xeon).", "r²SCAN+rVV10 single point of a slab in our DFT code, 3 runs (390 atoms): 587 to 1,047 s each on 60 vCPUs (AMD EPYC, Intel Xeon).", "r²SCAN+rVV10 single point of a slab in our DFT code, 4 runs (120 to 270 atoms): 175 to 293 s each on 16 vCPUs (Intel Xeon).", "r²SCAN+rVV10 single point of the table's slab in our DFT code (270 atoms): 160 s on 16 vCPUs (AMD EPYC).", "HSE06 band edges of B₄C, at listed points and over the zone, in our DFT code (15 atoms): 14 s on 16 vCPUs (AMD EPYC)."]}